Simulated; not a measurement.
{"material": "amorphous Si₇₈Y₂₂ oxide", "family": "silicate, aluminate and oxynitride glasses", "design": {"Al": 0, "Mg": 0, "Sr": 0, "La": 0, "Y": 22, "Sc": 0, "Ta": 0, "Ti": 0, "nitrogen": 0}, "nominal_atomic_percent": {"Si": 26.99, "Y": 7.61, "O": 65.4}, "method": "One small cell of this glass, which a learned potential quenched from the melt. r²SCAN in the DFT code relaxed the atoms without spin, in a cell whose volume the potential had set, and HSE06 was run on the result. A gap lies between a cell's highest filled and lowest empty levels at Γ, so tail and defect states count. The formation energy is from the elements' crystals and O₂ and N₂ molecules, with no correction. The quench is many orders of magnitude faster than any real melt's, and the glass has no hydrogen or pores, so a deposited film may be denser or lighter. This composition may crystallise or unmix when it is really melted.", "check_against_measurements": "None of these values has been checked against measurements.", "atoms_in_the_cell": {"O": 53, "Si": 22, "Y": 6}, "shows_crystalline_order": false, "formation_energy_ev_per_atom": -3.087, "r2scan_gap_ev": 4.535, "hse06_gap_ev": 5.614, "relaxation": {"converged": true, "steps": 8, "energy_change_ev": -0.13, "largest_force_left_ev_per_angstrom": 0.043}, "structure_from_the_learned_potential": {"cubic_cell_side_angstrom": 10.592, "positions_angstrom": {"O": [[9.651, 8.634, 7.337], [2.664, 8.253, 8.828], [6.718, 5.756, 8.318], [0.365, 0.605, 8.097], [5.601, 9.208, 10.408], [9.755, 1.344, 5.657], [8.187, 2.542, 9.232], [7.265, 8.012, 4.2], [9.421, 6.925, 5.334], [8.525, 7.463, 9.341], [4.75, 9.743, 8.036], [1.423, 9.943, 10.304], [2.652, 10.047, 6.668], [5.14, 4.82, 1.957], [7.771, 3.759, 6.951], [10.347, 0.528, 3.216], [0.881, 3.85, 9.977], [1.036, 7.201, 10.582], [3.859, 1.509, 5.112], [2.491, 5.274, 7.132], [1.177, 7.33, 6.326], [0.063, 3.177, 4.026], [9.514, 3.723, 1.22], [3.311, 8.165, 0.821], [3.651, 5.177, 10.521], [8.368, 5.757, 3.261], [3.075, 6.038, 4.704], [1.238, 2.736, 1.768], [5.804, 2.164, 2.987], [7.305, 9.548, 8.331], [5.597, 8.22, 2.205], [5.196, 4.268, 6.594], [1.662, 1.836, 6.207], [0.001, 9.296, 5.063], [3.851, 2.684, 0.834], [0.701, 8.576, 2.628], [8.355, 8.296, 1.827], [6.057, 3.544, 10.415], [9.161, 5.018, 8.799], [8.302, 2.077, 3.454], [3.754, 7.665, 6.636], [10.492, 1.479, 10.571], [9.498, 9.81, 9.7], [2.053, 10.56, 4.13], [7.777, 5.708, 0.363], [7.061, 10.332, 2.929], [10.249, 3.055, 7.535], [4.176, 10.445, 1.751], [7.022, 5.882, 5.636], [1.098, 5.374, 2.513], [6.042, 1.022, 9.377], [7.411, 1.647, 1.019], [2.705, 3.694, 3.588]], "Si": [[4.679, 9.082, 1.149], [8.002, 6.612, 4.592], [0.17, 0.204, 9.673], [2.051, 8.455, 10.35], [0.625, 9.796, 3.651], [9.777, 1.782, 4.078], [3.454, 8.95, 7.558], [2.62, 6.595, 6.15], [2.611, 0.609, 5.548], [7.95, 5.972, 9.396], [1.169, 3.807, 2.986], [6.616, 4.924, 6.881], [0.163, 2.988, 0.521], [8.74, 8.875, 8.64], [4.63, 4.038, 0.576], [7.086, 1.304, 2.623], [7.114, 8.705, 2.729], [6.893, 2.153, 10.137], [8.842, 3.567, 8.141], [5.946, 10.022, 9.059], [0.167, 1.672, 6.903], [10.349, 8.038, 6.016]], "Y": [[3.698, 1.664, 2.678], [3.398, 3.697, 5.732], [1.897, 5.469, 9.285], [3.327, 5.968, 2.538], [7.526, 4.267, 1.906], [10.0, 6.973, 1.708]]}}, "structure_relaxed_by_dft": {"cubic_cell_side_angstrom": 10.592, "positions_angstrom": {"O": [[9.692, 8.568, 7.4], [2.744, 8.313, 8.84], [6.733, 5.815, 8.234], [0.324, 0.539, 8.074], [5.592, 9.132, 10.356], [9.713, 1.365, 5.666], [8.125, 2.47, 9.2], [7.289, 8.019, 4.193], [9.423, 6.935, 5.341], [8.586, 7.403, 9.424], [4.854, 9.722, 7.937], [1.493, 9.998, 10.317], [2.685, 10.061, 6.68], [5.093, 4.802, 1.975], [7.761, 3.76, 6.946], [10.333, 0.549, 3.239], [0.902, 3.908, 10.029], [1.085, 7.25, 10.555], [3.836, 1.549, 5.123], [2.479, 5.287, 7.121], [1.206, 7.365, 6.269], [0.033, 3.198, 4.029], [9.436, 3.707, 1.15], [3.325, 8.188, 0.853], [3.691, 5.186, 10.499], [8.453, 5.828, 3.204], [3.108, 6.027, 4.71], [1.167, 2.715, 1.78], [5.816, 2.208, 2.912], [7.38, 9.518, 8.39], [5.628, 8.226, 2.19], [5.194, 4.3, 6.577], [1.624, 1.824, 6.234], [10.551, 9.34, 5.104], [3.761, 2.717, 0.841], [0.695, 8.616, 2.673], [8.365, 8.348, 1.809], [6.04, 3.479, 10.469], [9.08, 4.946, 8.884], [8.283, 2.099, 3.444], [3.77, 7.656, 6.621], [10.489, 1.509, 10.502], [9.576, 9.736, 9.778], [2.048, 10.572, 4.154], [7.54, 5.705, 0.343], [7.043, 10.339, 2.961], [10.215, 3.009, 7.6], [4.26, 10.468, 1.697], [7.035, 5.819, 5.528], [1.081, 5.363, 2.49], [6.004, 0.969, 9.415], [7.436, 1.573, 1.006], [2.673, 3.675, 3.579]], "Si": [[4.719, 9.082, 1.135], [8.034, 6.621, 4.557], [0.199, 0.194, 9.675], [2.106, 8.496, 10.351], [0.604, 9.833, 3.701], [9.746, 1.807, 4.086], [3.513, 8.958, 7.536], [2.631, 6.596, 6.141], [2.605, 0.633, 5.565], [7.882, 5.947, 9.407], [1.144, 3.802, 2.98], [6.628, 4.937, 6.831], [0.138, 3.0, 0.516], [8.793, 8.814, 8.715], [4.611, 4.018, 0.587], [7.086, 1.304, 2.604], [7.13, 8.722, 2.734], [6.876, 2.098, 10.161], [8.791, 3.529, 8.163], [5.983, 9.986, 9.048], [0.127, 1.647, 6.913], [10.352, 8.048, 6.031]], "Y": [[3.71, 1.659, 2.654], [3.405, 3.72, 5.713], [1.948, 5.491, 9.31], [3.303, 5.938, 2.528], [7.492, 4.297, 1.921], [10.018, 7.058, 1.722]]}}, "run_times": ["a learned potential's quench at 7 K/ps in LAMMPS, 4 melts to a run, 4 runs (399 to 401 atoms): 4,939 to 5,395 s each on 4 vCPUs (AMD EPYC).", "a learned potential's quench of 6 small cells in LAMMPS (81 atoms): 328 s on 4 vCPUs (AMD EPYC).", "r²SCAN relaxation, 6 runs (78 to 81 atoms): 28 to 194 s each on 16 vCPUs (AMD EPYC, Intel Xeon).", "r²SCAN single point, 6 runs (78 to 81 atoms): 6 to 11 s each on 16 vCPUs (AMD EPYC).", "HSE06 single point, 6 runs (78 to 81 atoms): 13 to 47 s each on 16 vCPUs (AMD EPYC)."]}